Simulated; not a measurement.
{"capacitor": "A film of wurtzite AlN (0001), 8 cation planes thick, at the polar bulk's lattice, between Ta-ended TaC(111) electrodes", "model": "It's a periodic stack at 0 K, which starts as one domain with abrupt, coherent interfaces, though the search may move their outermost anions. One slab of the electrode joins the film's top to the next image's bottom, which shorts the capacitor. The cell's area is 8.3 Å², each plane has 1 of the film's cations, and the electrodes are strained onto it. Unless a change is named, the film starts stoichiometric, in whole bilayers. Polarisation is counted from the flat, layered form's, so it points to the metal-polar face.", "method": "Plane-wave PAW DFT in VASP 6.6.1 at 520 eV, with 16 irreducible k-points, Gaussian smearing of 0.15 eV and no spin. For each face the learned potential PET-MAD proposed structures, from a basin-hopping search of the registry and the outermost atoms' places, at one orientation of the electrode. Where it found several low ones, they were ranked by three DFT steps each, in a film of 6 cation planes whose middle was held as in the bulk. The whole stack's atoms and its third cell vector were then relaxed in r²SCAN+rVV10, with PET-MAD proposing the steps. Every other method is a single point on that structure. A barrier is the distance from the Fermi level to the film's band edge, extrapolated to its outermost cations along the straight line of the electrostatic potential at its middle's atoms, whose slope is the field. In a polar (001) fluorite that line is fitted with a tail from each face, which falls to 31% a plane, so its field is the one that the middle would have without the faces' distortions. r²SCAN+rVV10's edges are those of a crystal that repeats the film's middle, on a Γ-centred mesh and without spin–orbit coupling. Each other method's edges are those, moved by its difference from r²SCAN+rVV10 in the bulk. r²SCAN+rVV10, PBEsol, LDA and RPBE, whose gaps are too small, are each self-consistent in the whole stack, as is TASK, whose gap is wider. The values with HSE06's edges keep r²SCAN+rVV10's potential and Fermi level in the stack. Here HSE06 is also self-consistent in the whole stack, electrode included, on a coarser mesh of 6 irreducible k-points. Its difference from r²SCAN+rVV10 on that mesh is added to r²SCAN+rVV10's values on the usual one. A hybrid isn't reliable in metals, so neither HSE06 value is a reference for the other. As a second code, Quantum ESPRESSO 7.5 repeats PBEsol on the same structure and k-points, with PseudoDojo's norm-conserving pseudopotentials at 84 Ry.", "known_errors": "These ideal interfaces miss our marks against measured ones, which are rough, oxidised and full of defects. Our 52 barriers with HSE06's edges are a mean of 0.6 eV (28%) off, counting three that we couldn't calculate as wholly wrong, and their changes between electrodes 0.47 eV (94%), with 71% of signs right. In GaN the Fermi level always came out too near the valence band, by up to 1.2 eV. In our own tests, HSE06 in the whole stack differed from its edges alone by a mean of 0.15 eV, and by up to 0.7 (25%). An electrode twice as thick moved two stacks' barriers by up to 0.07 eV (3%), and Quantum ESPRESSO matched VASP's PBEsol barriers to a mean of 0.01 eV (under 1%). Faces of nearly the same energy can have very different barriers, and the search can miss a lower one. Between HfO₂, Hf₀.₅Zr₀.₅O₂ and ZrO₂ on one electrode, beyond the usual shift between those films, 30% of the barriers differed by over 0.25 eV (14% of their mean), and the worst by 2.5 eV, which can reverse the change on switching. So such a difference may come from the face that was found, and not from the film or electrode.", "numerical_checks": "The relaxation took 7 DFT points, and left a largest force of 0.016 eV/Å. A single point with spin gave no converged result. A finer k-mesh moves PBEsol's barriers by up to 0.015 eV (0.4% of its gap), and the voltage across the film from -0.790 to -0.779 V (by 1%).", "doubts": ["Some of these results are doubtful; see the notes after them."], "the_film's_bulk": {"lattice": "stress-free", "atoms_in_its_cell": 4, "that_cell's_r²SCAN+rVV10_edges_A": [3.101, 3.101, 4.968], "angles_deg": [90.0, 90.0, 120.0], "gaps_eV": {"r²SCAN+rVV10": 4.93, "PBEsol": 4.22, "LDA": 4.32, "RPBE": 4.34, "TASK": 6.01, "HSE06": 5.67}, "the_polar_phase's_r²SCAN+rVV10_polarisation_across_the_film_uC_per_cm2": 135.2, "its_PBEsol_optical_permittivity": 4.7}, "the_electrodes": {"crystal": "rock-salt TaC", "face": "Ta-ended TaC(111)", "r²SCAN+rVV10_bulk_a_b_c_A": [4.454, 4.454, 4.454], "principal_strains_to_fit_the_film_percent": [-1.5, -1.5], "atomic_planes": 7, "atoms_in_its_first_plane": {"Ta": 1}}, "outcome_polarised_upwards": "It stays polar, with 98% of the bulk's polarisation across its middle.", "barriers_at_the_bottom_and_top_eV": {"HSE06's edges on r²SCAN+rVV10's line-up": {"for_electrons": [2.77, 1.9], "for_holes": [2.87, 3.75]}, "r²SCAN+rVV10": {"for_electrons": [2.68, 1.8], "for_holes": [2.23, 3.1]}, "PBEsol": {"for_electrons": [2.24, 1.45], "for_holes": [1.96, 2.75]}, "LDA": {"for_electrons": [2.34, 1.56], "for_holes": [1.96, 2.74]}, "RPBE": {"for_electrons": [2.3, 1.52], "for_holes": [2.01, 2.79]}, "TASK": {"for_electrons": [3.41, 2.47], "for_holes": [2.58, 3.52]}, "HSE06 in the whole stack": {"for_electrons": [3.05, 1.88], "for_holes": [2.6, 3.77]}, "PBEsol in Quantum ESPRESSO": {"for_electrons": [2.22, 1.44], "for_holes": [1.96, 2.74]}}, "upward_field_in_the_film_MV_per_cm": {"r²SCAN+rVV10": -5.0, "PBEsol": -4.5, "LDA": -4.5, "RPBE": -4.5, "TASK": -5.4, "HSE06 in the whole stack": -6.7, "PBEsol in Quantum ESPRESSO": -4.5}, "barriers_on_the_coarser_mesh_eV": {"r²SCAN+rVV10": {"for_electrons": [2.78, 1.59], "for_holes": [2.13, 3.32]}, "HSE06": {"for_electrons": [3.15, 1.66], "for_holes": [2.5, 3.98]}}, "notes_on_the_results": {"doubts": ["The coarser k-mesh moves r²SCAN+rVV10's barriers by up to 0.22 eV (4% of its gap), so HSE06's difference from it there may not carry over to the usual one."]}, "run_times": ["search for an interface's structure with the learned potential PET-MAD, 2 runs (15 atoms): 44 to 51 s each on 32 vCPUs (AMD EPYC).", "first relaxation of a capacitor with the learned potential PET-MAD, 3 runs (19 to 23 atoms): 14 to 19 s each on 8 vCPUs (AMD EPYC).", "PBEsol single points of a capacitor, and of a crystal that repeats its film's middle, in Quantum ESPRESSO (23 atoms): 128 s on 32 vCPUs (AMD EPYC)."]}